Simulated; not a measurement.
{"title": "Diffusion of Sn through ZrB₂, as an interstitial", "series": ["Guests in ZrB₂, between the sites", "Sn in conducting borides, oxides and phosphides, between the sites"], "method": "Plane-wave PAW DFT in our DFT code, in a neutral periodic cell of the ideal crystal, of fixed size, at 0 K, with no zero-point energy or spin–orbit coupling. The learned potentials PET-MAD-S 1.6 and PET-OMat-S 1.0 proposed starting structures, and give none of the values. r²SCAN relaxed them with quicker settings: a 2×2×2 k-mesh, a smearing of 0.2 eV, coarser grids, larger cores for a host's late metals, and plane waves that fade out around 390 eV. r²SCAN's energies are single points at those structures, on a 5×5×5 mesh (interpolated from a coarser one) with that cutoff at 390 eV and a search for lower electronic and magnetic states, and are extrapolated from a smearing of 0.1 eV to none. PBEsol, RPBE and optB86b-vdW gave single points on the coarse mesh, with spin only where r²SCAN has moments and with those structures stretched to each one's own lattice, and take r²SCAN's correction for the mesh.", "search": "As the barrier was high, each potential first led a narrow search of its own. Since a low form had been set aside, a wider search let a displaced atom go about 6.2 Å from the guest, in place of 4.7. That one isn't kept. In the one that is, the potential found 24 forms and tried 233 paths between them. Over all the searches, r²SCAN made 119 relaxations, screened the saddles that could matter by single points, and made 116 climbing-image elastic bands, from bent starts. No saddle's vibrations were calculated. The search lets the guest push out a host atom that stays near, but adds no other defect to the ideal crystal. This is diffusion through the perfect lattice, while in a real film grain boundaries are often much faster.", "definitions": "The migration barrier is the highest saddle of the lowest path found on which the guest can travel without end, over the defect's lowest form. The highest saddle over the guest's own element is the solution energy plus the barrier. The guest comes from white (β) Sn. A relaxation volume is by how much the defect would swell the crystal at a fixed shape (which the bulk modulus also assumes), and directions are on the conventional cell's three axes.", "known_errors": "Interstitials' barriers in compounds haven't been checked against measurements. In tests, a final mesh 1.6 times as dense moved 9 barriers by 0.01 eV on average (0.4% of their size, and 0.03 eV at most), and 21 vacancies' formation energies by 0.03 eV on average (1.4% of their size, and 0.13 eV at most). Cells of twice the size moved 14 barriers by 0.09 eV on average (3.0% of their size, and 0.39 eV at most), and 12 vacancies' formation energies by 0.07 eV on average (2.3% of their size, and 0.29 eV at most). VASP in our DFT code's place moved 7 barriers by 0.01 eV on average (0.3% of their size, and 0.02 eV at most), and 4 vacancies' formation energies by 0.01 eV on average (0.3% of their size, and 0.02 eV at most). The search can miss a lower path or form. Of 53 routes that a test searched again, twice as hard and with other potentials, 4 ended with a saddle or a resting form over 0.1 eV lower, and 2 with one that much higher, by up to 23% of the barrier. ", "host": {"name": "ZrB₂", "structure": "AlB₂ type", "space_group": "P6/mmm (191)", "r²SCAN lattice constants, Å": [3.168, 3.168, 3.551], "r²SCAN bulk modulus, GPa": 243, "supercell": "192 sites, at least 12.67 Å from their images", "formation energy, eV per atom": {"r²SCAN": -1.07, "PBEsol": -1.08, "RPBE": -1.0, "optB86b-vdW": -1.05}, "r²SCAN mean Bader charges, e": {"Zr": 1.65, "B": -0.83}, "r²SCAN chemical potentials, in eV from the pure elements'": {"Zr-rich": {"Zr": 0.0, "B": -1.6}, "B-rich": {"Zr": -3.2, "B": 0.0}}}, "values": {"migration barrier, eV": {"r²SCAN": 3.66, "PBEsol": 3.79, "RPBE": 3.45, "optB86b-vdW": 3.69}, "solution energy, eV": {"r²SCAN": 11.93, "PBEsol": 11.9, "RPBE": 11.73, "optB86b-vdW": 11.75}, "highest saddle over the guest's own element, eV": {"r²SCAN": 15.59, "PBEsol": 15.69, "RPBE": 15.19, "optB86b-vdW": 15.44}, "directions": "That barrier is for travel within the (0 0 1) plane or any equivalent.", "migration barrier in all three dimensions (an upper bound), eV": {"r²SCAN": 6.55, "PBEsol": 6.26, "RPBE": 6.3, "optB86b-vdW": 6.3}, "with the guest never resting on a host atom's site": {"lowest such form over the lowest of all, eV": {"r²SCAN": 4.48, "PBEsol": 4.39, "RPBE": 4.3, "optB86b-vdW": 4.43}, "migration barrier from that form, eV": {"r²SCAN": 2.22, "PBEsol": 1.97, "RPBE": 2.12, "optB86b-vdW": 1.97}}, "agreement": "r²SCAN, PBEsol, RPBE and optB86b-vdW put the migration barrier from 3.45 to 3.79 eV, a spread of 9% of r²SCAN's value."}, "rates": {"about": "Each is log₁₀ of a rate in s⁻¹, as ν exp(−E/kT) with that functional's energy. ν is 5.5 THz, the frequency in a sine-shaped well of the limiting hop's r²SCAN height, length and mass. That leaves out the entropy and the number of equivalent hops, which can add two or more decades, and an error of 0.1 eV is 0.75 decades at 400 °C.", "one interstitial's passages over the highest saddle": {"100 °C": {"r²SCAN": -36.7, "PBEsol": -38.4, "RPBE": -33.9, "optB86b-vdW": -37.1}, "400 °C": {"r²SCAN": -14.7, "PBEsol": -15.6, "RPBE": -13.1, "optB86b-vdW": -14.9}, "800 °C": {"r²SCAN": -4.5, "PBEsol": -5.1, "RPBE": -3.5, "optB86b-vdW": -4.6}}}, "the lowest form, in r²SCAN": {"form": "The guest is on a site of B, 0.01 Å from its centre. Empty or shared site: B (1.8 Å from the guest). An atom of B (2.2 Å from the guest) lies off the sites, 1.45 Å from an atom of B. An atom of B (2.2 Å from the guest) lies off the sites, 1.45 Å from an atom of B.", "guest's nearest atoms' distances, Å": {"B": [2.13, 2.13, 2.2, 2.2], "Zr": [2.68, 2.68, 2.72, 2.72, 2.72, 2.72]}, "guest's moment, μB": 0.0, "relaxation volume, Å³": 32.2, "atoms around the guest (x y z from it, Å)": "B -0.01 -2.13 0.00; B 1.84 1.08 0.00; B -2.16 0.41 0.00; B -1.44 1.67 0.00; Zr 1.66 -0.96 1.88; Zr 1.66 -0.96 -1.88; Zr -1.68 -1.03 1.88; Zr 0.05 1.97 1.88; Zr -1.68 -1.03 -1.88; Zr 0.05 1.97 -1.88; B 1.59 -2.79 0.00; B 3.22 0.02 0.00; B -1.62 -2.83 0.00; B 1.65 2.82 0.00; B -3.48 -0.30 0.00; B -1.48 3.17 0.00"}, "the highest saddle, in r²SCAN": {"on a hop in which": "an atom of B moves 1.85 Å, an atom of B moves 1.85 Å and the guest moves 1.07 Å", "guest's nearest atoms' distances, Å": {"B": [2.34, 2.34, 2.51, 2.52, 2.71, 2.71], "Zr": [2.61, 2.64, 2.67, 2.81]}, "guest's Bader charge, e": -0.06, "guest's Bader volume, Å³": 17.2, "guest's moment, μB": 0.0, "relaxation volume, Å³": 36.0, "atoms around the guest (x y z from it, Å)": "B 1.77 -1.38 0.65; B 0.30 -2.23 0.65; B 0.74 2.40 -0.07; B -2.46 0.55 -0.07; Zr -0.89 1.52 1.92; Zr -0.86 1.48 -2.01; Zr 0.85 -1.50 -2.04; B 2.63 -0.51 -0.40; B -0.88 -2.54 -0.39; Zr 0.70 -1.23 2.42; Zr 2.33 1.33 1.69; Zr -2.33 -1.36 1.69; Zr 2.35 1.38 -1.88; Zr -2.38 -1.36 -1.88; B -0.82 3.24 -0.07; B -2.41 2.33 -0.07"}, "path": {"about": "Energies here are r²SCAN's with the quicker settings, over form A, which is the lowest with the final ones. These hops can be repeated without end, and each round advances the guest by 1.58 Å along [0 1 0] on average.", "forms": {"A": {"energy, eV": 0.0, "form": "The guest is on a site of B, 0.01 Å from its centre. Empty or shared site: B (1.8 Å from the guest). An atom of B (2.2 Å from the guest) lies off the sites, 1.45 Å from an atom of B. An atom of B (2.2 Å from the guest) lies off the sites, 1.45 Å from an atom of B."}, "B": {"energy, eV": 0.11, "form": "The guest is on a site of B, 0.06 Å from its centre. Empty or shared site: B (3.1 Å from the guest). An atom of B (3.2 Å from the guest) lies off the sites, 1.45 Å from an atom of B. An atom of B (3.3 Å from the guest) lies off the sites, 1.45 Å from an atom of B."}, "C": {"energy, eV": 2.25, "form": "The guest is on a site of B, 0.38 Å from its centre. Empty or shared sites: B (1.5 Å from the guest), B (2.8 Å from the guest), B (3.4 Å from the guest). An atom of B (2.3 Å from the guest) lies off the sites, 1.51 Å from an atom of B. An atom of B (3.0 Å from the guest) lies off the sites, 1.52 Å from an atom of B. An atom of B (3.4 Å from the guest) lies off the sites, 1.51 Å from an atom of B. An atom of B (3.7 Å from the guest) lies off the sites, 1.52 Å from an atom of B."}}, "hops": [{"from": "A", "to": "B", "in which": "an atom of B moves 1.14 Å", "top, eV": 0.66}, {"from": "B", "to": "C", "in which": "an atom of B moves 1.7 Å", "top, eV": 2.72}, {"from": "C", "to": "C", "in which": "an atom of B moves 1.85 Å, an atom of B moves 1.85 Å and the guest moves 1.07 Å", "top, eV": 3.62}, {"from": "C", "to": "B", "in which": "an atom of B moves 1.7 Å", "top, eV": 2.72}, {"from": "B", "to": "B", "in which": "an atom of B moves 0.81 Å and an atom of B moves 0.81 Å", "top, eV": 0.47}, {"from": "B", "to": "A", "in which": "an atom of B moves 1.14 Å", "top, eV": 0.66}]}, "run_times": ["r²SCAN relaxation of the perfect supercell, in our DFT code (192 atoms): 78 s on 16 vCPUs (AMD EPYC).", "r²SCAN single points at the full cutoff, on the fine mesh with a search for lower electronic states, and on the coarse mesh, in our DFT code (192 atoms): 706 s on 16 vCPUs (Intel Xeon).", "single points in PBEsol, RPBE, optB86b-vdW, in our DFT code (192 atoms): 275 s on 8 vCPUs (AMD EPYC).", "relaxations of a reference crystal or molecule in each functional, in our DFT code, 8 runs (2 to 36 atoms): 6 to 49 s each on 8 vCPUs (AMD EPYC).", "a search for forms and paths with the learned potential PET-OMat-S 1.0, which only proposes structures, 2 runs (193 atoms): 9,419 to 9,524 s each on 8 vCPUs (AMD EPYC).", "a stretch of the search for the lowest path, which is many r²SCAN relaxations and elastic bands, in our DFT code, 3 runs (193 atoms): 1,434 to 1,523 s each on one H100.", "a search for forms and paths with the learned potential PET-MAD-S 1.6, which only proposes structures (193 atoms): 19,605 s on 8 vCPUs (AMD EPYC).", "r²SCAN single points at the full cutoff, on the fine mesh with a search for lower electronic states, and on the coarse mesh, in our DFT code, 5 runs (193 atoms): 30 to 35 s each on one H100.", "single points in PBEsol, RPBE, optB86b-vdW, in our DFT code (193 atoms): 26 s on one H100."]}